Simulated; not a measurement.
{"formula": "Fr2KYI6", "space_group": "Fm-3m", "property": "effective masses", "method": {"name": "r²SCAN+rVV10 without spin–orbit coupling or phonons, as the bare bands' conductivity masses, averaged over each edge's carriers at 300 K", "program": "Our DFT code and BoltzTraP2 26.3.1", "known_error": "In our tests against HSE06 with spin–orbit coupling, r²SCAN's mean masses were 8% off for the electrons of 12 semiconductors and 13% off for the holes of nine, which were mostly too light."}, "notes": ["The distance to the next band is the least at one k-point, among the states within 0.1 eV of the edge.", "Spin–orbit coupling on its heavy atoms can change the masses markedly.", "Spin–orbit coupling splits a degenerate valence top, and in our tests on nine cubic crystals made the holes' density-of-states mass 1.8 times lighter.", "The remaining notes are on the crystal's structure and ground state.", "Nearly all the compounds of Fr from which the hull is built are copies of like elements' compounds, so a missing competing phase is likelier than usual.", "The gap of a halide in r²SCAN+rVV10 is typically 25 to 35% too narrow, by our tests.", "With spin–orbit coupling a gap in r²SCAN+rVV10 is usually too narrow, so it needn't be nearer the real one than the gap without."], "values": {"electron_mass_mₑ": 1.4, "electron_density_of_states_mass_mₑ": 5.9, "effective_density_of_conduction_states_at_300_K_per_cm3": 3.6e+20, "conduction_bottom_at": "Γ", "distance_to_the_next_conduction_band_eV": 0.0, "hole_mass_mₑ": 1.6, "hole_density_of_states_mass_mₑ": 6.2, "effective_density_of_valence_states_at_300_K_per_cm3": 3.9e+20, "valence_top_at": "Γ", "distance_to_the_next_valence_band_eV": 0.0}, "structure": {"cell": {"a": 12.526}, "sites": [["Fr", "8c", 0.25, 0.25, 0.25], ["K", "4a", 0, 0, 0], ["Y", "4b", 0.5, 0.5, 0.5], ["I", "24e", 0.261, 0, 0]], "relaxed_in": "r²SCAN+rVV10", "starting_structure": "a guess, made by putting other elements into another crystal's structure, with its cell estimated from like compounds, by learned potentials and a fit to DFT's volumes"}, "ground_state": {"method": "r²SCAN+rVV10", "program": "our DFT code", "energy_above_hull_meV_per_atom": 31, "magnetic_order": "none"}, "repeats": [{"of": "a calculation of effective masses", "report": ["Carrier masses, on the structure that our DFT code relaxed, by BoltzTraP2 on VASP's bands in r²SCAN+rVV10 without spin–orbit coupling, whose gap is 3.69 eV. They are averaged over the carriers in all of a band edge's valleys at 300 K, with one relaxation time.", "Electrons, whose edge lies at Γ: 1.36 mₑ in all directions. Their density-of-states mass, with all bands and valleys, is 5.83 mₑ. Three bands meet at the edge, to within 5 meV.", "Holes, whose edge lies at Γ: 1.60 mₑ in all directions. Their density-of-states mass, with all bands and valleys, is 6.19 mₑ. Three bands meet at the edge, to within 5 meV.", "Each run chooses its own uniform k-mesh, which here has 125 points, so part of any difference from another run may be the mesh's."], "run_times": {"this_calculation": ["BoltzTraP2, band interpolation and Boltzmann transport (10 atoms, 10 bands, 238 irreducible k-points): 7 s on 4 vCPUs (Intel Xeon)."]}}], "notes_on_the_results": {"notes": ["Three bands meet at the conduction bottom, to within 5 meV.", "Three bands meet at the valence top, to within 5 meV."]}, "run_times": {"this_property": ["Our DFT code, r²SCAN+rVV10 single point with band energies, 2 runs (10 atoms, 3×3×3 k-mesh): 22 s (bands at 2 k-points) and 27 s (bands at 10 k-points) on 4 vCPUs (AMD EPYC).", "Our DFT code, r²SCAN+rVV10 single point with band energies, 5 runs (10 atoms, 3×3×3 k-mesh): from 16 s (bands at 57 k-points) to 57 s (bands at 320 k-points) on 16 vCPUs (AMD EPYC), summing to 2.9 min.", "BoltzTraP2, band interpolation and Boltzmann transport (10 atoms, 10 bands, 238 irreducible k-points): 7 s on 4 vCPUs (Intel Xeon).", "Together these used 50 vCPU-minutes."]}}